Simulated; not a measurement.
{"material": "P2₁2₁2₁ Ag₂SiO₃(001) on Imma Ca₃GeO(100)", "family": "junctions of semiconductors and insulators", "design": {"substrate": "Ca3GeO", "film": "Ag2SiO3", "fit": 1}, "method": "One abrupt interface between two stoichiometric slabs in vacuum, at 0 K, with the film strained to the substrate. Indices are on the axes of each space group's standard setting. Each crystal was relaxed beforehand in r²SCAN+rVV10 in VASP. The learned potential PET-MAD ranked its faces and endings, and with D3 chose the arrangement, and but for magnetic metals and some other magnets set the film's thinning and inner displacements and each slab's far face, which DFT holds as they are. r²SCAN+rVV10 in our DFT code (PAW, 480 eV, dipole correction) relaxed up to 6 Å on each side of the interface, and the same atoms of each slab alone, for up to three pairs of endings. The values are those of the pair with the highest work of separation less the cost of its two cuts, which is the potential's less what the bare slabs gain in DFT. Band edges are those of the unstrained bulk crystals in HSE06, plus any spin–orbit shift from r²SCAN in VASP, lined up by the atoms' potentials in each slab's middle, and followed to the interface along any field there.", "check_against_measurements": {"summary": "The valence offsets were compared with published measurements on 103 pairs, whatever face was measured, and the conduction offsets on 40, many of them derived from measured gaps. They were 0.91 and 0.93 eV off (root mean square). Half of the valence offsets were within 0.38 eV, but 19 missed by over 1 eV, and the worst by 3.9 eV. Sorted afterwards, those with a face that is said to be made neutral by a partly filled plane, or with a warning of a field, did no better than predicting no change, and those with a gap of over 6 eV were about 1.2 eV off. The work and the dipole are unchecked. About a fifth of the library was added after this comparison: most of its magnets, ordered alloys and semimetals, every crystal of over 24 atoms, and those with Pr, Nd or a noble gas.", "properties": {"valence offset": {"bar": "missed, with a mean error in a change of 0.92 eV, against a bar of 0.35 and 1.76 for predicting no change", "least_change_taken_as_resolved": "0.95 eV"}, "conduction offset": {"bar": "missed, with a mean error in a change of 0.70 eV, against a bar of 0.35 and 1.42 for predicting no change", "least_change_taken_as_resolved": "0.95 eV"}}}, "known_limit": "Our DFT code often warns that a k-mesh, which is shifted off Γ, lacks the crystal's symmetry. For 107 bulk crystals with that warning, the HSE06 gaps were within 0.1 eV of VASP's. Its effect on the slabs is untested.", "warnings": ["Nothing tests how far the two crystals would react in time, or whether this interface could be grown. Other faces, endings or oxygen contents can give very different values."], "caution": "Some of these results are doubtful; see the notes after them.", "substrate": {"formula": "Ca3GeO", "space_group": "Imma", "lattice_lengths_A": [6.639, 9.387, 6.67], "face": "(100)", "cells_in_the_ending": 1, "outer_planes_before_relaxing": "Ca₂, Ca₂Ge₂O₂ at 1.7 Å (the cut goes through a plane of Ca₄, and leaves it partly filled, with Ca₂)", "on_the_relaxed_bare_face": "each element's outermost atom lies at a depth of 0.0 Å for Ca, 1.2 Å for O and 1.4 Å for Ge", "hse06_gap_eV": 0.61, "r2scan_rvv10_gap_without_spin_orbit_coupling_eV": 0.4, "spin_orbit_coupling_included": true, "bare_ionisation_energy_eV": 1.92, "bare_electron_affinity_eV": 1.31}, "film": {"formula": "Ag2SiO3", "space_group": "P2_12_12_1", "lattice_lengths_A": [4.551, 6.998, 9.953], "face": "(001)", "cells_in_the_ending": 1, "outer_planes_before_relaxing": "Ag, O at 0.7 Å, Ag at 1.6 Å, SiO₂ at 2.3 Å", "on_the_relaxed_bare_face": "each element's outermost atom lies at a depth of 0.0 Å for Ag, 0.4 Å for O and 1.6 Å for Si", "note": "The lattice lengths are the unstrained crystal's, and the bare levels the strained film's.", "hse06_gap_eV": 2.02, "r2scan_rvv10_gap_without_spin_orbit_coupling_eV": 0.99, "spin_orbit_coupling_included": true, "bare_ionisation_energy_eV": 6.25, "bare_electron_affinity_eV": 4.23}, "fit": "2 cells of Ag₂SiO₃(001) on 1 of Ca₃GeO(100), with [010] along [001], in 62.6 Å² and 190 atoms; the film is strained by +3.1% and −4.7% in the plane and +1.2% along its normal", "values": {"valence_offset_eV": -2.55, "conduction_offset_eV": -1.14, "work_of_separation_J_per_m2": 3.48, "shortest_distance_across_A": 2.25, "interface_dipole_eV": 1.78, "alignment": "a broken gap (type III), with the lower conduction edge in Ag₂SiO₃ and the higher valence edge in Ca₃GeO"}, "standard_errors": {"valence_offset_eV": 0.2, "conduction_offset_eV": 0.2, "interface_dipole_eV": 0.2}, "definitions": {"valence_offset_eV": "The film's valence edge less the substrate's.", "conduction_offset_eV": "The film's conduction edge less the substrate's.", "work_of_separation_J_per_m2": "The energy to part the interface into two relaxed slabs, with the film still strained.", "shortest_distance_across_A": "The shortest distance between an atom of the substrate and one of the film.", "interface_dipole_eV": "How far joining raises the film's levels against the substrate's, from where a common vacuum level puts them.", "standard_errors": "Rough allowances for tied endings, a field in a slab, charge in r²SCAN's bands or a semimetal's gap on the k-mesh. They aren't statistical, and leave out the method's own error."}, "search": ["the learned potential PET-MAD, with D3's dispersion, relaxed 32 placings, and has a work of separation of 3.56 J/m² for this one", "Ca₃GeO ends, before relaxing and in one cell of its face, in Ca₂, Ca₂Ge₂O₂ at 1.7 Å (the cut goes through a plane of Ca₄, and leaves it partly filled, with Ca₂)", "Ag₂SiO₃ ends, before relaxing and in one cell of its face, in Ag, O at 0.7 Å, Ag at 1.6 Å, SiO₂ at 2.3 Å", "Ag₂SiO₃ is chiral, and the search may have laid it in either hand"], "other_endings": [], "bonding": "shortest distance across 2.25 Å (O–Ca, the film's atom first); contacts within 1.17 times their covalent radii and 0.7 Å of both atoms' shortest: O–Ca 16.0 per nm² at 2.25–2.66 Å, Ag–Ge 9.6 per nm² at 2.54–2.64 Å, Ag–Ca 9.6 per nm² at 2.89–3.25 Å, Si–Ca 3.2 per nm² at 2.93–2.94 Å", "structure": {"cell_A": [[6.67, 0.0, 0.0], [0.0, 9.387, 0.0], [0.0, 0.0, 61.44]], "symbols": "Ca Ca Ca Ca Ge Ge O O Ca Ca Ca Ca Ca Ca Ge Ge O O Ca Ca Ca Ca Ca Ca Ge Ge O O Ca Ca Ca Ca Ca Ca Ge Ge O O Ca Ca Ca Ca Ca Ca Ge Ge O O Ca Ca Ca Ca Ca Ca Ge Ge O O Ca Ca Ca Ca Ca Ca Ge Ge O O Ca Ca Ag O Ag Si O O O O Si Ag O Ag Ag O Ag Si O O O O Si Ag O Ag Ag O Ag Si O O O O Si Ag O Ag Ag O Ag Si O O O O Si Ag O Ag Ag O Ag Si O O O O Si Ag O Ag Ag O Ag Si O O O O Si Ag O Ag Ag O Ag Si O O O O Si Ag O Ag Ag O Ag Si O O O O Si Ag O Ag Ag O Ag Si O O O O Si Ag O Ag Ag O Ag Si O O O O Si Ag O Ag", "substrate_atoms": 70, "positions_from_the_learned_potential_A": [[4.5, 0.03, 6.69], [4.49, 4.67, 6.69], [6.65, 7.04, 7.93], [0.25, 2.35, 7.8], [3.42, 2.35, 8.11], [3.47, 7.04, 8.07], [6.47, 4.67, 7.89], [6.47, 0.03, 7.89], [1.81, 4.8, 9.38], [1.81, 9.28, 9.38], [5.17, 4.53, 9.77], [5.17, 0.16, 9.77], [3.07, 2.35, 11.27], [3.55, 7.04, 11.23], [0.05, 7.04, 11.23], [0.04, 2.35, 11.29], [3.35, 0.0, 11.26], [3.35, 4.69, 11.26], [5.0, 0.21, 12.9], [5.0, 4.49, 12.9], [1.67, 9.18, 12.9], [1.67, 4.9, 12.9], [6.38, 7.04, 14.56], [0.29, 2.35, 14.56], [3.34, 2.35, 14.56], [3.33, 7.04, 14.56], [0.0, 4.69, 14.56], [0.0, 9.39, 14.56], [1.67, 4.9, 16.22], [1.67, 9.18, 16.22], [5.0, 4.49, 16.22], [5.0, 0.21, 16.22], [3.05, 2.35, 17.87], [3.62, 7.04, 17.87], [0.01, 7.04, 17.87], [6.66, 2.35, 17.87], [3.34, 9.39, 17.87], [3.34, 4.69, 17.87], [5.0, 0.21, 19.53], [5.0, 4.49, 19.53], [1.67, 9.18, 19.53], [1.67, 4.9, 19.53], [6.38, 7.04, 21.19], [0.29, 2.35, 21.19], [3.34, 2.35, 21.19], [3.33, 7.04, 21.19], [0.0, 4.69, 21.19], [0.0, 9.39, 21.19], [1.67, 4.9, 22.85], [1.67, 9.18, 22.85], [5.0, 4.49, 22.85], [5.0, 0.21, 22.85], [3.12, 2.34, 24.51], [3.56, 7.04, 24.51], [6.65, 7.03, 24.43], [6.67, 2.34, 24.46], [3.3, 9.39, 24.51], [3.3, 4.69, 24.51], [4.92, 0.1, 26.31], [4.93, 4.6, 26.3], [1.44, 9.27, 26.03], [1.44, 4.78, 26.02], [0.19, 7.02, 28.07], [0.31, 2.32, 28.05], [3.41, 2.39, 27.71], [3.39, 7.08, 27.67], [6.61, 4.68, 27.79], [6.61, 9.38, 27.78], [5.41, 4.56, 29.81], [5.43, 9.34, 29.82], [0.01, 2.47, 54.75], [6.41, 0.29, 54.46], [2.0, 9.36, 53.48], [5.51, 9.26, 53.15], [6.52, 3.42, 52.49], [4.06, 3.94, 53.39], [1.36, 1.38, 51.7], [5.41, 1.1, 52.04], [6.62, 2.1, 51.52], [3.26, 2.53, 51.72], [6.36, 2.65, 50.02], [1.51, 8.83, 49.99], [4.7, 3.95, 49.56], [3.18, 0.75, 49.32], [6.63, 1.15, 48.43], [3.22, 1.39, 47.82], [2.04, 2.53, 47.68], [4.64, 2.05, 47.51], [0.33, 9.13, 46.85], [2.92, 0.19, 46.73], [1.74, 3.73, 46.58], [5.02, 3.49, 45.97], [1.85, 3.06, 45.1], [0.19, 1.52, 44.99], [3.52, 1.72, 44.38], [5.16, 0.19, 44.27], [1.69, 9.14, 43.39], [5.1, 8.9, 42.78], [6.28, 3.06, 42.65], [3.68, 3.55, 42.48], [1.32, 1.16, 41.82], [5.39, 0.72, 41.69], [6.57, 1.86, 41.54], [3.3, 2.11, 40.94], [6.47, 2.53, 40.06], [1.46, 8.77, 39.95], [4.81, 3.88, 39.35], [3.16, 0.72, 39.23], [6.63, 1.15, 38.35], [3.22, 1.39, 37.75], [2.04, 2.53, 37.61], [4.64, 2.05, 37.44], [0.33, 9.13, 36.78], [2.92, 0.19, 36.65], [1.74, 3.73, 36.51], [5.02, 3.49, 35.9], [1.82, 3.1, 35.01], [0.2, 1.45, 35.04], [3.42, 1.72, 34.39], [5.01, 0.17, 34.16], [2.16, 9.0, 33.03], [5.27, 8.92, 32.72], [5.93, 2.72, 32.85], [4.05, 4.2, 31.63], [1.75, 2.14, 32.05], [6.52, 0.34, 31.92], [0.2, 1.95, 31.73], [2.94, 2.39, 30.22], [6.35, 2.3, 30.22], [2.67, 4.75, 28.62], [0.01, 7.17, 54.75], [6.41, 4.98, 54.46], [2.0, 4.67, 53.48], [5.51, 4.57, 53.15], [6.52, 8.12, 52.49], [4.06, 8.63, 53.39], [1.36, 6.08, 51.7], [5.41, 5.79, 52.04], [6.62, 6.79, 51.52], [3.26, 7.22, 51.72], [6.36, 7.34, 50.02], [1.51, 4.13, 49.99], [4.7, 8.65, 49.56], [3.18, 5.45, 49.32], [6.63, 5.85, 48.43], [3.22, 6.08, 47.82], [2.04, 7.23, 47.68], [4.64, 6.74, 47.51], [0.33, 4.44, 46.85], [2.92, 4.88, 46.73], [1.74, 8.43, 46.58], [5.02, 8.18, 45.97], [1.85, 7.76, 45.1], [0.19, 6.21, 44.99], [3.52, 6.42, 44.38], [5.16, 4.88, 44.27], [1.69, 4.45, 43.39], [5.1, 4.21, 42.78], [6.28, 7.76, 42.65], [3.68, 8.24, 42.48], [1.32, 5.85, 41.82], [5.39, 5.41, 41.69], [6.57, 6.56, 41.54], [3.3, 6.8, 40.94], [6.47, 7.23, 40.06], [1.46, 4.08, 39.95], [4.81, 8.57, 39.35], [3.16, 5.41, 39.23], [6.63, 5.85, 38.35], [3.22, 6.08, 37.75], [2.04, 7.23, 37.61], [4.64, 6.74, 37.44], [0.33, 4.44, 36.78], [2.92, 4.88, 36.65], [1.74, 8.43, 36.51], [5.02, 8.18, 35.9], [1.82, 7.79, 35.01], [0.2, 6.12, 35.02], [3.43, 6.41, 34.42], [4.98, 4.86, 34.15], [2.1, 4.38, 33.04], [5.25, 4.21, 32.71], [5.93, 7.42, 32.85], [4.09, 8.96, 31.64], [1.74, 6.78, 32.02], [6.46, 5.03, 31.89], [0.17, 6.64, 31.71], [2.94, 7.07, 30.19], [6.31, 7.03, 30.22], [2.67, 0.05, 28.63]], "relaxed_positions_A": [[4.5, 0.03, 6.69], [4.49, 4.67, 6.69], [6.65, 7.04, 7.93], [0.25, 2.35, 7.8], [3.42, 2.35, 8.11], [3.47, 7.04, 8.07], [6.47, 4.67, 7.89], [6.47, 0.03, 7.89], [1.81, 4.8, 9.38], [1.81, 9.28, 9.38], [5.17, 4.53, 9.77], [5.17, 0.16, 9.77], [3.07, 2.35, 11.27], [3.55, 7.04, 11.23], [0.05, 7.04, 11.23], [0.04, 2.35, 11.29], [3.35, 0.0, 11.26], [3.35, 4.69, 11.26], [5.0, 0.21, 12.9], [5.0, 4.49, 12.9], [1.67, 9.18, 12.9], [1.67, 4.9, 12.9], [6.38, 7.04, 14.56], [0.29, 2.35, 14.56], [3.34, 2.35, 14.56], [3.33, 7.04, 14.56], [0.0, 4.69, 14.56], [0.0, 9.39, 14.56], [1.67, 4.9, 16.22], [1.67, 9.18, 16.22], [5.0, 4.49, 16.22], [5.0, 0.21, 16.22], [3.05, 2.35, 17.87], [3.62, 7.04, 17.87], [0.01, 7.04, 17.87], [6.66, 2.35, 17.87], [3.34, 9.39, 17.87], [3.34, 4.69, 17.87], [5.0, 0.21, 19.53], [5.0, 4.49, 19.53], [1.67, 9.18, 19.53], [1.67, 4.9, 19.53], [6.38, 7.04, 21.19], [0.29, 2.35, 21.19], [3.34, 2.35, 21.19], [3.33, 7.04, 21.19], [0.0, 4.69, 21.19], [0.0, 9.39, 21.19], [1.67, 4.9, 22.85], [1.67, 9.18, 22.85], [5.0, 4.49, 22.85], [5.0, 0.21, 22.85], [3.13, 2.34, 24.51], [3.55, 7.04, 24.51], [6.64, 7.03, 24.46], [6.65, 2.34, 24.49], [3.3, 9.38, 24.52], [3.3, 4.69, 24.53], [4.94, 0.09, 26.3], [4.94, 4.61, 26.3], [1.45, 9.28, 26.04], [1.45, 4.77, 26.03], [0.2, 7.02, 28.05], [0.32, 2.32, 28.04], [3.45, 2.37, 27.73], [3.42, 7.06, 27.69], [6.62, 4.68, 27.8], [6.62, 9.37, 27.8], [5.42, 4.58, 29.81], [5.43, 9.34, 29.82], [0.03, 2.48, 54.72], [6.42, 0.29, 54.43], [2.01, 9.37, 53.45], [5.52, 9.26, 53.12], [6.53, 3.43, 52.46], [4.07, 3.94, 53.36], [1.38, 1.39, 51.67], [5.42, 1.1, 52.01], [6.63, 2.1, 51.49], [3.27, 2.53, 51.69], [6.38, 2.66, 49.99], [1.52, 8.83, 49.96], [4.71, 3.96, 49.53], [3.19, 0.76, 49.29], [6.64, 1.16, 48.4], [3.24, 1.4, 47.79], [2.05, 2.54, 47.65], [4.65, 2.05, 47.48], [0.34, 9.14, 46.82], [2.93, 0.19, 46.7], [1.76, 3.74, 46.55], [5.03, 3.5, 45.95], [1.86, 3.07, 45.07], [0.2, 1.52, 44.96], [3.53, 1.73, 44.35], [5.17, 0.19, 44.24], [1.7, 9.15, 43.36], [5.11, 8.91, 42.76], [6.29, 3.07, 42.62], [3.69, 3.56, 42.45], [1.33, 1.17, 41.79], [5.41, 0.72, 41.66], [6.59, 1.87, 41.52], [3.31, 2.11, 40.91], [6.49, 2.54, 40.03], [1.48, 8.78, 39.92], [4.82, 3.88, 39.32], [3.17, 0.72, 39.2], [6.64, 1.16, 38.32], [3.24, 1.4, 37.72], [2.05, 2.54, 37.58], [4.65, 2.05, 37.41], [0.34, 9.14, 36.75], [2.93, 0.19, 36.62], [1.76, 3.74, 36.48], [5.03, 3.5, 35.87], [1.82, 3.1, 34.98], [0.24, 1.44, 35.0], [3.43, 1.73, 34.34], [5.05, 0.2, 34.17], [2.13, 9.03, 33.0], [5.28, 8.94, 32.72], [5.93, 2.74, 32.85], [4.06, 4.26, 31.67], [1.76, 2.14, 32.09], [6.52, 0.35, 31.92], [0.21, 1.97, 31.74], [2.93, 2.37, 30.22], [6.37, 2.34, 30.23], [2.7, 4.72, 28.64], [0.03, 7.17, 54.72], [6.42, 4.98, 54.43], [2.01, 4.67, 53.45], [5.52, 4.57, 53.12], [6.53, 8.12, 52.46], [4.07, 8.63, 53.36], [1.38, 6.08, 51.67], [5.42, 5.8, 52.01], [6.63, 6.8, 51.49], [3.27, 7.23, 51.69], [6.38, 7.35, 49.99], [1.52, 4.14, 49.96], [4.71, 8.65, 49.53], [3.19, 5.45, 49.29], [6.64, 5.85, 48.4], [3.24, 6.09, 47.79], [2.05, 7.23, 47.65], [4.65, 6.75, 47.48], [0.34, 4.44, 46.82], [2.93, 4.89, 46.7], [1.76, 8.43, 46.55], [5.03, 8.19, 45.95], [1.86, 7.76, 45.07], [0.2, 6.22, 44.96], [3.53, 6.42, 44.35], [5.17, 4.88, 44.24], [1.7, 4.45, 43.36], [5.11, 4.22, 42.76], [6.29, 7.76, 42.62], [3.69, 8.25, 42.45], [1.33, 5.86, 41.79], [5.41, 5.42, 41.66], [6.59, 6.56, 41.52], [3.31, 6.81, 40.91], [6.49, 7.23, 40.03], [1.48, 4.09, 39.92], [4.82, 8.58, 39.32], [3.17, 5.42, 39.2], [6.64, 5.85, 38.32], [3.24, 6.09, 37.72], [2.05, 7.23, 37.58], [4.65, 6.75, 37.41], [0.34, 4.44, 36.75], [2.93, 4.89, 36.62], [1.76, 8.43, 36.48], [5.03, 8.19, 35.87], [1.82, 7.79, 34.99], [0.24, 6.12, 34.99], [3.44, 6.42, 34.35], [5.04, 4.89, 34.17], [2.1, 4.38, 33.01], [5.27, 4.24, 32.71], [5.93, 7.43, 32.86], [4.08, 8.99, 31.67], [1.75, 6.81, 32.06], [6.49, 5.05, 31.9], [0.19, 6.66, 31.72], [2.93, 7.06, 30.19], [6.34, 7.05, 30.24], [2.71, 0.03, 28.65]], "largest_force_eV_per_A": 0.014}, "notes_on_the_results": {"warnings": ["Ca₃GeO's bare levels, and so the dipole, are those of its partly filled plane, and may be far from a real surface's. So may the line-up, where the crystals hardly bond.", "The slab of Ag₂SiO₃ carries a field, by which its levels are put 0.72 eV lower at the interface than in its middle. The values are less sure for that.", "Alone, the slab of Ag₂SiO₃ has states deep in its gap, as a face that isn't fully reconstructed does. Its bare levels, the dipole and the work may therefore be far from a real surface's, and so may the line-up where the crystals hardly bond.", "In r²SCAN's narrower gaps the two crystals' bands overlap, so charge that passes between them may make the offsets too small.", "The joined cell has rearranged, moving an atom of Ag in Ag₂SiO₃ by 2.4 Å, and another search could end elsewhere.", "The crystals have begun to react or mix, and the values include that. These atoms have lost at least half of their shortest bonds to their own crystal, and are bonded to the other: 2 Ag of Ag₂SiO₃ (from O to Ge).", "Alone, the slab of Ag₂SiO₃ has rearranged, moving an atom of Ag by 3.4 Å. Its bare levels are that slab's, and the work is measured against it."]}, "run_times": ["structure search with the learned potential PET-MAD and D3 (190 atoms): 586 s on 16 vCPUs (AMD EPYC).", "r²SCAN+rVV10 potentials and edges of a bulk crystal in our DFT code, 2 runs (10 to 24 atoms): 11 to 16 s each on 16 vCPUs (AMD EPYC).", "HSE06 band edges of a bulk crystal in our DFT code (10 atoms): 8 s on 16 vCPUs (AMD EPYC).", "HSE06 band edges of a bulk crystal in our DFT code (24 atoms): 9 s on 60 vCPUs (AMD EPYC).", "r²SCAN+rVV10 relaxation of a slab in our DFT code, 2 runs (120 to 190 atoms): 181 to 1,427 s each on 16 vCPUs (Intel Xeon).", "r²SCAN+rVV10 single point of a slab in our DFT code, 2 runs (120 to 190 atoms): 94 to 416 s each on 16 vCPUs (Intel Xeon).", "r²SCAN+rVV10 relaxation of a slab in our DFT code (70 atoms): 414 s on 16 vCPUs (Intel Xeon).", "r²SCAN+rVV10 single point of a slab in our DFT code (70 atoms): 204 s on 16 vCPUs (Intel Xeon)."]}